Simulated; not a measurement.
{"title": "Ordered monolayers of R–PO(OH)₂ (R = dodecyl) on bare tetragonal SrTiO₃(001), SrO-ended", "method": "Plane-wave PAW DFT in VASP 6.6.1, at 0 K with no vibrations. rev-vdW-DF2 relaxed the structures, and r²SCAN+rVV10, optB88-vdW and BEEF-vdW are single points on those. The three vdW-DFs use VASP's recommended PAW datasets at 500 eV, and r²SCAN+rVV10 harder ones at 600 eV. The single points have real-space projectors, a dipole correction and on a metal a finer mesh of k-points than the relaxations. Smearing is Gaussian, of 0.15 eV on a metal and otherwise 0.03, and energies are extrapolated to none. At each density, rigid molecules with extended chains were packed from random starts, the learned potential PET-MAD-S with D3 relaxed and varied the best of those, and DFT relaxed the lowest few. The free molecule is the lowest of up to four conformers, with its chain extended. A second search on the potential began from the lowest arrangements of the heads and their protons that it had found with ethyl tails.", "known_errors": "This kind of calculation missed our marks against measured monolayers, each of which was compared at its measured density, or else at the one with the lowest energy per molecule. For 33 layers the change of work function was off by 0.5 to 0.6 eV (69 to 87%, by the functional), mostly too negative, which is about as poor as guessing one value. Only 8 of those were measured from a clean face, and there rev-vdW-DF2 was off by 0.4 eV (56%). The tilts of 22 were off by 23° (109%), mostly too large. The thicknesses of 13 were off by 18%, and the densities of 18 by 19%, both mostly too small. The energies are unchecked. A second, harder search of 55 random layers found a packing over 0.1 eV lower for 3 of them, by up to 0.3 eV (16%). It moved their changes of work function, which depend strongly on the packing, by about 0.14 eV (12%) on average, and by up to 1.6 eV. Finer k-points moved 16 layers' energies by at most 0.02 eV (0.3% on average). The layer is a perfect crystal with at most three molecules in its cell, on a flat face. So small a cell can space the heads unevenly, which overstates a layer's crowding. A real layer has disordered chains, domains and pinholes, and may rebuild the face, as thiolates do on Cu, Ag and Au by binding adatoms. The search started from the stated form of the head, with acidic protons free to move, so another form may be lower. No barrier to forming the layer, or to its falling apart, was calculated. The energies leave out the entropy that a gas loses on binding, and any solvent, so they don't by themselves say which density forms. ", "face": {"name": "bare tetragonal SrTiO₃(001), SrO-ended", "made": "The slab was cut from the bulk crystal, with 5 planes, of which the lowest 2 are held. Its back is bare and relaxed. It keeps the lattice constants of r²SCAN+rVV10, and was relaxed again in each layer's own cell.", "caveat": "This slab is the plain cut of the crystal's low-temperature form, and leaves out any reconstruction of the real face.", "known_error": "This slab is thin: with four more planes, one layer's change of work function grew by 0.29 eV (12%), and the energy moved by at most 0.05 eV (4%). "}, "molecule": {"formula": "C₁₂H₂₇O₃P", "smiles": "OP(=O)(O)CCCCCCCCCCCC", "R": "dodecyl"}, "equation": "R–PO(OH)₂ → RPO₃H* + H*", "notation": "* marks what is on the face, and a negative energy is downhill from the clean face and the gas. The H* is on one of the face's anions. A tilt is from the face's normal, and the thickness runs from the clean face's highest atom to each molecule's highest, both other than H, and is averaged over the cell's molecules. The change of work function is that of the vacuum level over the face, against that under the slab. It leaves out band bending.", "layers": [{"molecules_per_nm²": 4.95, "area_per_molecule_Å²": 20.2, "molecules_in_the_cell": 3, "k_points": "3×2", "energy_of_the_equation_per_molecule_eV": {"rev-vdW-DF2": -3.65, "r²SCAN+rVV10": -3.92, "optB88-vdW": -4.25, "BEEF-vdW": -3.05}, "energy_per_area_in_rev-vdW-DF2_eV_per_nm²": -18.1, "change_of_work_function_eV": {"rev-vdW-DF2": 1.71, "r²SCAN+rVV10": 1.91, "optB88-vdW": 1.75, "BEEF-vdW": 1.87}, "tilt_of_each_tail_degrees": [31, 28, 28], "thickness_Å": 16.6, "gauche_bonds_within_the_cell's_tails": 0, "each_molecule's_bonds_to_the_face_Å": ["O–Sr 2.60, O–Sr 2.75, O–Sr 2.76, O–Sr 2.92", "O–Sr 2.56, O–Sr 2.59, O–Sr 2.67, O–Sr 2.85, O–Sr 3.07", "O–Sr 2.58, O–Sr 2.66, O–Sr 2.92"], "packings_relaxed_with_the_potential": 480, "DFT's_other_packings_above_it_eV_per_molecule": [0.02, 0.04, 0.04, 0.07]}, {"molecules_per_nm²": 3.3, "area_per_molecule_Å²": 30.3, "molecules_in_the_cell": 1, "k_points": "3×3", "energy_of_the_equation_per_molecule_eV": {"rev-vdW-DF2": -4.02, "r²SCAN+rVV10": -4.25, "optB88-vdW": -4.64, "BEEF-vdW": -3.79}, "energy_per_area_in_rev-vdW-DF2_eV_per_nm²": -13.3, "change_of_work_function_eV": {"rev-vdW-DF2": 1.53, "r²SCAN+rVV10": 1.69, "optB88-vdW": 1.56, "BEEF-vdW": 1.69}, "tilt_of_each_tail_degrees": [55], "thickness_Å": 11.9, "gauche_bonds_within_the_cell's_tails": 0, "each_molecule's_bonds_to_the_face_Å": ["O–Sr 2.39, O–Sr 2.50, O–Sr 2.58, O–Sr 2.75, O–Sr 3.07"], "packings_relaxed_with_the_potential": 239, "DFT's_other_packings_above_it_eV_per_molecule": [0.2, 0.29], "notes_on_the_results": {"doubts": ["Protons moved as it relaxed. In each cell the molecules have given 2 to the face, where by the equation they give 1. The values are of the relaxed structure.", "One of the face's Sr has moved by 2.2 Å under the layer, and the values include that change of the face."]}}, {"molecules_per_nm²": 2.2, "area_per_molecule_Å²": 45.4, "molecules_in_the_cell": 2, "k_points": "2×2", "energy_of_the_equation_per_molecule_eV": {"rev-vdW-DF2": -4.17, "r²SCAN+rVV10": -4.44, "optB88-vdW": -4.71, "BEEF-vdW": -3.94}, "energy_per_area_in_rev-vdW-DF2_eV_per_nm²": -9.2, "change_of_work_function_eV": {"rev-vdW-DF2": 1.89, "r²SCAN+rVV10": 2.06, "optB88-vdW": 1.92, "BEEF-vdW": 2.02}, "tilt_of_each_tail_degrees": [67, 67], "thickness_Å": 9.3, "gauche_bonds_within_the_cell's_tails": 0, "each_molecule's_bonds_to_the_face_Å": ["O–Sr 2.55, O–Sr 2.57, O–Sr 2.61, O–Sr 2.65, O–Sr 2.66", "O–Sr 2.52, O–Sr 2.60, O–Sr 2.65, O–Sr 2.67, O–Sr 2.68, O–Sr 3.14"], "packings_relaxed_with_the_potential": 455, "DFT's_other_packings_above_it_eV_per_molecule": [0.02, 0.03, 0.12], "notes_on_the_results": {"doubts": ["Protons moved as it relaxed. In each cell the molecules have given 4 to the face, where by the equation they give 2. The values are of the relaxed structure.", "One of the face's Sr has moved by 1.2 Å under the layer, and the values include that change of the face."]}}], "between_the_densities": {"molecules_per_nm²_with_the_lowest_energy_per_molecule": {"rev-vdW-DF2": 2.2, "r²SCAN+rVV10": 2.2, "optB88-vdW": 2.2, "BEEF-vdW": 2.2}, "one_density_is_within_0.05_eV_of_the_lowest_in_every_method": true, "energy_of_each_added_molecule_eV": {"from 2.20 to 3.30 per nm²": {"rev-vdW-DF2": -3.7, "r²SCAN+rVV10": -3.9, "optB88-vdW": -4.5, "BEEF-vdW": -3.5}, "from 3.30 to 4.95 per nm²": {"rev-vdW-DF2": -2.9, "r²SCAN+rVV10": -3.3, "optB88-vdW": -3.5, "BEEF-vdW": -1.6}}, "note": "An added molecule's energy is a small difference between two layers, which magnifies their errors several times."}, "structure_of_one_layer": {"molecules_per_nm²": 4.95, "cell_Å": [[5.502, 0.0, 0.0], [0.0, 11.005, 0.0], [0.0, 0.0, 48.0]], "atoms_Å": ["Sr 2.75 0.00 1.19 held", "Sr 5.50 2.75 1.19 held", "O 5.50 0.00 1.00 held", "O 2.75 2.75 1.00 held", "Ti 2.75 2.75 2.92 held", "Ti 5.50 0.00 2.92 held", "O 1.31 1.44 2.95 held", "O 4.19 4.06 2.96 held", "O 4.06 1.31 2.96 held", "O 1.44 4.19 2.95 held", "Sr 5.48 2.71 4.97", "Sr 2.72 -0.02 4.98", "O 2.70 2.85 4.93", "O 0.04 -0.05 4.89", "Ti 5.49 0.08 6.98", "Ti 2.75 2.74 6.84", "O 4.28 4.00 6.92", "O 1.24 1.55 6.86", "O 1.56 4.28 7.08", "O 3.98 1.27 6.73", "Sr 2.77 -0.04 9.13", "Sr 5.44 2.77 9.15", "O 5.36 0.12 8.77", "O 2.93 2.46 8.87", "Sr 2.75 5.50 1.19 held", "Sr 5.50 8.26 1.19 held", "O 5.50 5.50 1.00 held", "O 2.75 8.25 1.00 held", "Ti 2.75 8.26 2.92 held", "Ti 5.50 5.50 2.92 held", "O 1.31 6.94 2.95 held", "O 4.19 9.57 2.96 held", "O 4.06 6.82 2.96 held", "O 1.44 9.69 2.95 held", "Sr 5.51 8.30 5.01", "Sr 2.76 5.49 5.00", "O 2.67 8.23 4.99", "O 0.09 5.52 4.99", "Ti 5.51 5.51 6.91", "Ti 2.77 8.28 6.89", "O 4.24 9.48 6.90", "O 1.24 7.02 7.15", "O 1.51 9.75 7.04", "O 3.99 6.74 6.90", "Sr 2.81 5.55 8.95", "Sr 5.55 8.52 8.99", "O 5.29 5.39 8.94", "O 3.03 8.34 9.05", "O 4.13 4.14 11.13", "P 2.85 3.51 11.72", "O 1.68 3.81 10.78", "O 3.03 1.94 11.81", "C 2.67 4.06 13.42", "C 3.80 3.51 14.31", "C 3.97 4.35 15.58", "C 5.09 3.87 16.50", "C 5.24 4.76 17.73", "C 6.33 4.31 18.70", "C 6.46 5.23 19.92", "C 7.54 4.79 20.91", "C 7.67 5.72 22.11", "C 8.74 5.30 23.11", "C 8.88 6.25 24.30", "C 9.96 5.83 25.29", "H 5.78 5.80 9.69", "H 2.70 5.17 13.41", "H 1.68 3.78 13.80", "H 4.76 3.52 13.75", "H 3.60 2.46 14.56", "H 3.01 4.37 16.13", "H 4.18 5.40 15.28", "H 6.04 3.85 15.94", "H 4.89 2.83 16.82", "H 4.27 4.81 18.27", "H 5.45 5.80 17.40", "H 7.30 4.27 18.17", "H 6.12 3.28 19.04", "H 5.49 5.28 20.44", "H 6.67 6.26 19.58", "H 8.52 4.74 20.38", "H 7.33 3.76 21.26", "H 6.69 5.78 22.63", "H 7.88 6.75 21.76", "H 9.72 5.22 22.59", "H 8.52 4.28 23.48", "H 9.11 7.27 23.91", "H 7.91 6.33 24.81", "H 10.06 6.55 26.11", "H 10.94 5.74 24.80", "H 9.72 4.85 25.74", "O -0.07 1.35 11.31", "P 0.10 -0.13 11.65", "O -1.29 -0.86 11.23", "O 1.26 -0.88 11.01", "C 0.04 -0.27 13.46", "C 1.18 0.38 14.23", "C 1.00 0.25 15.75", "C 2.14 0.87 16.55", "C 2.02 0.67 18.06", "C 3.20 1.28 18.82", "C 3.13 1.10 20.34", "C 4.33 1.71 21.06", "C 4.27 1.55 22.58", "C 5.48 2.15 23.31", "C 5.41 1.99 24.83", "C 6.65 2.54 25.54", "H 2.46 2.93 9.60", "H -0.92 0.20 13.74", "H -0.06 -1.34 13.72", "H 1.25 1.45 13.95", "H 2.15 -0.07 13.93", "H 0.90 -0.82 16.02", "H 0.04 0.73 16.04", "H 2.19 1.96 16.33", "H 3.10 0.45 16.20", "H 1.95 -0.41 18.29", "H 1.07 1.12 18.42", "H 3.26 2.36 18.59", "H 4.14 0.84 18.44", "H 3.07 0.02 20.58", "H 2.20 1.55 20.72", "H 4.40 2.79 20.81", "H 5.26 1.25 20.68", "H 4.19 0.48 22.84", "H 3.35 2.02 22.96", "H 5.56 3.23 23.06", "H 6.40 1.68 22.93", "H 4.51 2.50 25.20", "H 5.29 0.92 25.07", "H 6.57 2.44 26.63", "H 6.79 3.61 25.31", "H 7.56 2.01 25.22", "O 6.83 6.84 10.62", "P 6.05 6.97 11.96", "O 4.75 7.74 11.69", "O 5.70 5.57 12.58", "C 7.23 7.67 13.13", "C 7.00 7.48 14.63", "C 8.20 8.01 15.41", "C 8.13 7.81 16.93", "C 9.34 8.39 17.65", "C 9.32 8.21 19.17", "C 10.52 8.84 19.87", "C 10.51 8.66 21.39", "C 11.70 9.32 22.08", "C 11.71 9.15 23.60", "C 12.91 9.82 24.27", "C 12.94 9.64 25.78", "H 4.04 1.69 11.69", "H 8.20 7.22 12.84", "H 7.33 8.74 12.86", "H 6.85 6.41 14.85", "H 6.08 7.99 14.96", "H 8.34 9.09 15.19", "H 9.12 7.51 15.03", "H 8.04 6.73 17.16", "H 7.20 8.28 17.32", "H 9.42 9.47 17.42", "H 10.26 7.93 17.24", "H 9.28 7.12 19.40", "H 8.38 8.64 19.57", "H 10.55 9.92 19.63", "H 11.45 8.41 19.46", "H 10.50 7.58 21.63", "H 9.57 9.07 21.80", "H 11.71 10.40 21.84", "H 12.64 8.92 21.66", "H 11.71 8.07 23.84", "H 10.78 9.55 24.03", "H 13.84 9.41 23.83", "H 12.91 10.90 24.02", "H 13.81 10.14 26.23", "H 12.99 8.57 26.05", "H 12.03 10.06 26.25", "H 2.59 8.05 9.88", "H 4.29 -1.85 11.50", "H 5.09 4.96 11.99"]}, "run_times": ["rev-vdW-DF2 relaxation of a molecule in VASP, with the learned potential PET-MAD-S choosing the steps, 4 runs (43 atoms): 391 to 605 s each on 32 vCPUs (AMD EPYC, Intel Xeon).", "single points of a molecule in VASP, in rev-vdW-DF2, optB88-vdW, BEEF-vdW (43 atoms): 412 s on 32 vCPUs (AMD EPYC).", "single points of a molecule in VASP, in r²SCAN+rVV10 (43 atoms): 683 s on 32 vCPUs (AMD EPYC).", "search over packings with the learned potential PET-MAD-S and D3, 20 runs (87 to 177 atoms): 1,026 to 2,759 s each on 32 vCPUs (AMD EPYC, Intel Xeon).", "rev-vdW-DF2 relaxation in VASP, with the learned potential PET-MAD-S choosing the steps, 14 runs (67 to 177 atoms): 677 to 3,781 s each on 32 vCPUs (AMD EPYC, Intel Xeon).", "rev-vdW-DF2 relaxation in VASP, with the learned potential PET-MAD-S choosing the steps, 4 runs (24 to 48 atoms): 767 to 1,913 s each on 16 vCPUs (AMD EPYC).", "single points in VASP, in rev-vdW-DF2, optB88-vdW, BEEF-vdW, 4 runs (67 to 177 atoms): 341 to 3,621 s each on 32 vCPUs (AMD EPYC).", "single points in VASP, in r²SCAN+rVV10, 6 runs (24 to 177 atoms): 346 to 3,208 s each on 32 vCPUs (AMD EPYC, Intel Xeon).", "single points in VASP, in rev-vdW-DF2, with spin, 3 runs (67 to 177 atoms): 289 to 2,015 s each on 32 vCPUs (AMD EPYC).", "single points in VASP, in rev-vdW-DF2, optB88-vdW, BEEF-vdW, 2 runs (24 to 48 atoms): 873 to 1,655 s each on 16 vCPUs (AMD EPYC).", "search over packings with the learned potential PET-MAD-S and D3, 10 runs (37 to 67 atoms): 183 to 631 s each on 16 vCPUs (AMD EPYC)."]}